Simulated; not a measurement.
{"property": "nucleation of a metal on a surface: a small cluster, flat against heaped", "metal": "Cu", "atoms": 5, "substrate": "Ti(0001)", "series": ["Cu clusters on Ti(0001), by the number of atoms", "Clusters of 5 atoms on Ti(0001), by the metal", "Clusters of 5 Cu atoms, by the substrate"], "slab": "The slab was cut from the bulk crystal, and its lowest 32 atoms are held. Its cell has 64 atoms.", "method": "Plane-wave PAW DFT, with a dipole correction, a 3×3 k-mesh and 0.15 eV of Gaussian smearing, from which the energies are extrapolated to none. PBEsol (cutoff 420 eV) chose the structures. r²SCAN+rVV10 (450 eV) and RPBE (420 eV) relaxed those again wherever they give a value, with no wider search. Each of these has its own lattice constant, with r²SCAN+rVV10's c/a. In the DFT code each final energy had a search for lower electronic states with collinear spins, which doesn't try every magnetic order. There is no spin–orbit, zero-point or thermal term, and no vibrations were calculated. The free atom is in each method's lowest state, which needn't be the real atom's.", "search": "The learned potentials PET-MAD-S v1.6.0 and PET-OMat-S v1.0.0 (with D3) relaxed 220 random, grown and altered starts, and any that split or came within 4.3 Å of its periodic image was dropped. PBEsol at 420 eV on a 2×2 k-mesh shifted off Γ began to relax 18 of their low structures, and went on with 8, of which 4 had the full settings. A potential also chose some of the relaxations' steps, but every structure here ends on DFT's own forces (at most 0.06 eV/Å, or 0.08 in the other relaxed methods).", "definitions": "A cluster is heaped if an atom sits on top of others, or stands over 1.2 Å above one and clearly further from the slab, so an upright one counts. Any other is called flat, and can be tilted, puckered or even three-dimensional. Either may be a saddle. One under which a bond of the slab has parted counts apart, as reacted. Reactions, alloying and defects weren't searched for. But for their difference, the energies are of the lower of flat and heaped, and a positive binding is a gain.", "known_errors": "This method missed our own marks against measurements. In r²SCAN+rVV10, dimers' binding on metals had a median error of 47% (0.09 eV; always guessing the measured median gives 34%), too strong in 6 of 14, with the right sign in 10 of 11 changes over 0.1 eV. Lone atoms' binding, nearly all on metals, had a median error of 26% (0.53 eV; always guessing the measured median gives 15%), too strong in 21 of 26, with the right sign in 48 of 62 changes over 0.1 eV. Whether the flat cluster of six is the lower gave the observed wetting in 50 of 59 pairs, and wrongly said 'wets' in 9 and 'does not wet' in 0, while guessing that metals alone are wetted gets 50. No nitride, silica or passivated face was among these. A search of twice the effort from another seed, on 25 random pairs of this sort, ended over 0.1 eV lower for 8 of 129 structures and as much higher for 1 (by at most 1.2 eV, or 11% of that one's binding against free atoms). It found 6 forms that the first hadn't, and missed 3. With a denser mesh (and a metal one layer thicker) or a wider sheet, the binding per atom of 12 clusters of four against free atoms moved by at most 0.09 eV (2%). Heaped less flat moved by at most 0.11 eV (10% of its mean size), but for one case whose new search missed the lowest heap, by 2.0 eV.", "doubts": ["Some of these results are doubtful; see the notes after them."], "energies_eV": {"heaped less flat, for the whole cluster (positive if flat is lower)": {"PBEsol": 1.28, "r²SCAN+rVV10": 1.11, "RPBE": 1.13}, "binding per atom, against lone adatoms": {"PBEsol": 0.21, "r²SCAN+rVV10": 0.36, "RPBE": 0.18}, "binding of the last atom, against a lone adatom": {"PBEsol": 0.23, "r²SCAN+rVV10": 0.48, "RPBE": 0.2}, "energy per atom over the bulk metal": {"PBEsol": -0.01, "r²SCAN+rVV10": 0.16, "RPBE": -0.18}, "binding per atom, against free atoms": {"PBEsol": 4.09, "r²SCAN+rVV10": 3.97, "RPBE": 3.21}, "binding against two clusters, of 3 and 2 atoms": {"PBEsol": 0.31, "r²SCAN+rVV10": 0.45, "RPBE": 0.23}}, "agreement_on_the_sign": {"heaped less flat, for the whole cluster (positive if flat is lower)": "all 3 methods agree", "binding per atom, against lone adatoms": "all 3 methods agree"}, "structures_in_PBEsol": {"surface_cell_ang": [[11.6, 0.0], [5.8, 10.05]], "flat": {"shape": "planar", "raised_atoms": 0, "distances_between_neighbours_ang": [2.54, 2.54, 2.57, 2.58, 2.58], "each_atom's_nearest_in_the_slab_ang": ["Ti 2.41, Ti 2.55", "Ti 2.38, Ti 2.62, Ti 2.64", "Ti 2.50, Ti 2.51, Ti 2.85", "Ti 2.49, Ti 2.51", "Ti 2.40, Ti 2.58, Ti 2.65"], "heights_over_the_clean_slab's_highest_atom_but_H_ang": [1.87, 1.81, 1.85, 1.86, 1.81], "largest_move_of_a_slab_atom_but_H_ang": 0.23, "atoms'_Hirshfeld_moments_muB": [0.0, 0.0, 0.0, 0.0, 0.0], "moment_of_the_cell_muB": 12.2, "work_function_eV": 4.22, "binding_within_the_cluster_lifted_off_and_frozen_eV": 7.24, "binding_of_that_frozen_cluster_to_the_slab_eV": 13.21, "distance_to_its_periodic_image_ang": 5.7, "atoms_from_its_middle_ang": ["Cu -0.99 2.02 0.03", "Cu -2.85 -2.37 -0.03", "Cu 1.20 0.75 0.01", "Cu -1.03 -0.54 0.02", "Cu 3.67 0.14 -0.03"], "nearest_slab_atoms_ang": ["Ti -1.74 -1.73 -2.05", "Ti 2.61 0.86 -2.06", "Ti -0.33 0.84 -1.96", "Ti -1.83 3.40 -1.95", "Ti 4.03 -1.69 -1.82", "Ti -4.66 -1.66 -1.79", "Ti -3.26 -4.25 -1.83", "Ti 5.54 0.81 -1.79", "Ti 1.13 -1.56 -1.66", "Ti 1.05 3.25 -1.65", "Ti -3.11 0.80 -1.64"]}, "heaped": {"shape": "three-dimensional", "raised_atoms": 1, "distances_between_neighbours_ang": [2.42, 2.42, 2.42, 2.42, 2.56, 2.57, 2.57, 2.63], "each_atom's_nearest_in_the_slab_ang": ["Ti 2.45, Ti 2.61, Ti 2.71", "Ti 2.46, Ti 2.64, Ti 2.68", "Ti 2.44, Ti 2.62, Ti 2.70", "Ti 2.46, Ti 2.63, Ti 2.68", "Ti 3.93"], "heights_over_the_clean_slab's_highest_atom_but_H_ang": [1.9, 1.91, 1.9, 1.91, 3.49], "largest_move_of_a_slab_atom_but_H_ang": 0.18, "atoms'_Hirshfeld_moments_muB": [0.0, 0.0, 0.0, 0.0, 0.0], "moment_of_the_cell_muB": 14.1, "work_function_eV": 4.39, "binding_within_the_cluster_lifted_off_and_frozen_eV": 8.84, "binding_of_that_frozen_cluster_to_the_slab_eV": 10.34, "distance_to_its_periodic_image_ang": 8.1, "atoms_from_its_middle_ang": ["Cu -1.32 1.28 -0.32", "Cu 1.28 -1.29 -0.31", "Cu 1.31 1.28 -0.32", "Cu -1.28 -1.29 -0.31", "Cu 0.00 0.02 1.27"], "nearest_slab_atoms_ang": ["Ti 1.41 -0.01 -2.40", "Ti -1.45 0.00 -2.40", "Ti -0.01 2.55 -2.20", "Ti -0.01 -2.56 -2.24", "Ti 2.81 -2.48 -2.16", "Ti -2.83 -2.48 -2.15", "Ti 2.85 2.51 -2.18", "Ti -2.87 2.51 -2.17"]}}, "lone_adatom": {"binding_against_the_free_atom_eV": {"PBEsol": 3.88, "r²SCAN+rVV10": 3.61, "RPBE": 3.04}, "in_PBEsol": {"each_atom's_nearest_in_the_slab_ang": ["Ti 2.51, Ti 2.51, Ti 2.53"], "heights_over_the_clean_slab's_highest_atom_but_H_ang": [1.81], "largest_move_of_a_slab_atom_but_H_ang": 0.09, "atoms'_Hirshfeld_moments_muB": [0.0], "moment_of_the_cell_muB": 15.2, "work_function_eV": 4.4}}, "free_atom's_unpaired_electrons": {"PBEsol": 1.0, "r²SCAN+rVV10": 1.0, "RPBE": 1.0}, "bulk_metal_cohesive_energy_eV": {"PBEsol": 4.08, "r²SCAN+rVV10": 4.14, "RPBE": 3.04}, "clean_slab_in_PBEsol": {"work_function_eV": 4.47}, "other_runs": "Those of the lone adatom, the clean slab and the other references are in this pair's record of two atoms, and each smaller cluster's in its own.", "notes_on_the_results": {"doubts": ["With 5 Cu a learned potential gave a lower structure that came too near its periodic image, such as an endless chain, so a larger cell may hold a lower and longer shape.", "The program questioned the state or energy of the lone adatom in PBEsol (unconfirmed_state), the flat cluster of 4 in PBEsol (unconfirmed_state), the heaped cluster of 4 in PBEsol (unconfirmed_state), the flat cluster in PBEsol (unconfirmed_state), the heaped cluster in PBEsol (unconfirmed_state) and the clean slab in PBEsol (unconfirmed_state).", "The clean slab is magnetic in PBEsol, r²SCAN+rVV10 and RPBE, which may be an artefact, and the energies there include whatever of that magnetism the metal quenches."]}, "run_times": ["search for a cluster's structures on the learned potential PET-MAD-S v1.6.0 (69 atoms): 607 s on 8 vCPUs (AMD EPYC).", "search for a cluster's structures on the learned potential PET-OMat-S v1.0.0 (69 atoms): 386 s on 8 vCPUs (AMD EPYC).", "PBEsol points of a first look at a cluster (first steps chosen on PET-MAD-S v1.6.0, corrected to them), in the DFT code, 7 runs (69 atoms): 181 to 719 s each on 8 vCPUs (AMD EPYC, Intel Xeon).", "PBEsol points of a first look at a cluster (first steps chosen on PET-OMat-S v1.0.0, corrected to them), in the DFT code, 11 runs (69 atoms): 193 to 380 s each on 8 vCPUs (AMD EPYC, Intel Xeon).", "PBEsol points that relax a cluster (first steps chosen on PET-MAD-S v1.6.0, corrected to them), in the DFT code (69 atoms): 427 s on 8 vCPUs (AMD EPYC).", "PBEsol points that relax a cluster (first steps chosen on PET-OMat-S v1.0.0, corrected to them), in the DFT code (69 atoms): 443 s on 8 vCPUs (AMD EPYC).", "PBEsol points that relax a cluster, with the search for lower states (first steps chosen on PET-MAD-S v1.6.0, corrected to them), in the DFT code, 3 runs (69 atoms): 1,562 to 2,265 s each on 16 vCPUs (AMD EPYC).", "PBEsol points that relax a cluster, with the search for lower states (first steps chosen on PET-OMat-S v1.0.0, corrected to them), in the DFT code (69 atoms): 5,745 s on 16 vCPUs (Intel Xeon).", "r²SCAN+rVV10 points that relax a cluster, with the search for lower states (first steps chosen on PET-MAD-S v1.6.0, corrected to them), in the DFT code (69 atoms): 1,361 s on 16 vCPUs (Intel Xeon).", "RPBE points that relax a cluster, with the search for lower states (first steps chosen on PET-MAD-S v1.6.0, corrected to them), in the DFT code (69 atoms): 383 s on 16 vCPUs (AMD EPYC).", "PBEsol single points of a cluster lifted off its slab, with the search for lower states, in the DFT code, 2 runs (5 atoms): 51 to 57 s each on 8 vCPUs (Intel Xeon).", "r²SCAN+rVV10 points that relax a cluster, with the search for lower states (first steps chosen on PET-OMat-S v1.0.0, corrected to them), in the DFT code (69 atoms): 518 s on 16 vCPUs (AMD EPYC).", "RPBE points that relax a cluster, with the search for lower states (first steps chosen on PET-OMat-S v1.0.0, corrected to them), in the DFT code (69 atoms): 296 s on 16 vCPUs (AMD EPYC)."]}